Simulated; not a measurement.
{"property": "segregation of a dopant, solute or vacancy to a planar fault", "host": "RhAl", "host_structure": "B2", "fault": "antiphase boundary on (1 1 0), with a shift of 1/2[1 -1 1]", "guest": "Cu on a site of Rh", "series": ["Guests on sites of Rh at the antiphase boundary on (1 1 0), with a shift of 1/2[1 -1 1] in B2 RhAl"], "definition": "A segregation energy is that of the cell with the guest at a site, less that with it at the reference, 11.6 Å from the fault's middle. A negative one means that the fault binds the guest. As the clean fault relaxed, its two sides moved 0.8 Å sideways from the ideal structure's.", "method": "r²SCAN, with plane waves and PAW, in a fixed periodic cell of 132 sites, in which the faults lie 23 Å apart and the guest 8.4 Å from its images. The learned potential PET-MAD, which knows no charge, relaxed 15 starts, with the guest or its neighbours pushed off each site. r²SCAN relaxed every atom, from each ideal site, keeping each start's symmetry. The plane waves faded out smoothly about a cutoff of 450 eV, with Gaussian smearing of 0.2 eV, and energies are taken to zero width. It was relaxed on 3×3×1 k-points, and its energy is on 9×8×2. The DFT code's search for lower electronic states ran on each final structure, on the coarser mesh, and included magnetic ones. PBEsol and RPBE repeated the main sites as single points on r²SCAN's structures, at 360 and 360 eV. The structures were scaled by 0.998 for PBEsol and 1.014 for RPBE, which brings the pure host to that functional's own volume. There is no spin–orbit coupling, and no vibration or temperature. Neighbours are listed out to 3.15 Å, or to 1.22 times the nearest one's distance if that is more.", "known_errors": "These segregation energies haven't been checked against measurements. Wider or longer cells, or denser k-meshes, moved the energies of ten substitutional solutes in nonmagnetic elemental metals by 0.005 eV (5%) on average, and at most by 0.02. Larger cells weren't tried in compounds. A search with three times the starts and no symmetry changed one of 13 cases drawn at random, none of them an interstitial, by over 0.01 eV. That was Ni in TiN, by 0.06, which can leave its site in several directions. A metal's expansion is an estimate, corrected by the finer mesh's stress and a guessed stiffness, and can differ by 0.05 Å from its relaxed structure's.", "segregation_energy_on_the_site_nearest_the_fault's_middle_eV": {"r2SCAN": -0.813, "PBEsol": -0.771, "RPBE": -0.729}, "agreement": "The methods agree on the sign. They span 0.084, or 11% of their mean size.", "sites": [{"height_ang": 1.15, "segregation_energy_eV": {"r2SCAN": -0.813, "PBEsol": -0.771, "RPBE": -0.729}, "r2SCAN": {"without_the_guest": {"neighbours_ang": "2 Al at 2.518, 1 Al at 2.560, 2 Al at 2.568, 2 Al at 2.594, 1 Rh at 2.924, 2 Rh at 2.979, 2 Rh at 2.995, 1 Rh at 3.028", "bader_charge_e": -2.16}, "neighbours_ang": "3 Al at 2.590, 1 Al at 2.593, 1 Al at 2.603, 2 Al at 2.654, 2 Rh at 2.869, 2 Rh at 2.938, 1 Rh at 2.949, 1 Rh at 2.975", "move_off_the_site_ang": 0.1, "bader_charge_e": -0.69, "segregation_on_the_coarser_mesh_eV": -0.798}}, {"height_ang": 3.26, "segregation_energy_eV": {"r2SCAN": -0.2, "PBEsol": -0.188, "RPBE": -0.193}, "r2SCAN": {"without_the_guest": {"neighbours_ang": "2 Al at 2.539, 4 Al at 2.580, 2 Al at 2.648, 1 Rh at 2.924, 1 Rh at 2.955, 1 Rh at 2.972, 2 Rh at 2.979, 1 Rh at 3.028", "bader_charge_e": -2.08}, "neighbours_ang": "2 Al at 2.593, 2 Al at 2.599, 2 Al at 2.611, 2 Al at 2.647, 1 Rh at 2.842, 2 Rh at 2.948, 1 Rh at 2.957, 1 Rh at 2.965, 1 Rh at 2.977", "move_off_the_site_ang": 0.05, "bader_charge_e": -0.74, "segregation_on_the_coarser_mesh_eV": -0.205}}, {"height_ang": 5.34, "segregation_energy_eV": {"r2SCAN": 0.038}, "r2SCAN": {"without_the_guest": {"neighbours_ang": "2 Al at 2.559, 4 Al at 2.580, 2 Al at 2.621, 1 Rh at 2.955, 2 Rh at 2.971, 3 Rh at 2.978", "bader_charge_e": -2.09}, "neighbours_ang": "2 Al at 2.583, 6 Al at 2.598, 1 Rh at 2.901, 1 Rh at 2.931, 2 Rh at 2.953, 1 Rh at 2.989, 1 Rh at 2.996", "move_off_the_site_ang": 0.05, "bader_charge_e": -0.8, "segregation_on_the_coarser_mesh_eV": 0.039}}, {"height_ang": 9.54, "segregation_energy_eV": {"r2SCAN": 0.015}, "r2SCAN": {"without_the_guest": {"neighbours_ang": "6 Al at 2.579, 2 Al at 2.587, 3 Rh at 2.974, 3 Rh at 2.979", "bader_charge_e": -2.13}, "neighbours_ang": "2 Al at 2.564, 4 Al at 2.571, 2 Al at 2.579, 3 Rh at 2.962, 1 Rh at 2.967, 2 Rh at 2.998", "move_off_the_site_ang": 0.02, "bader_charge_e": -0.87, "segregation_on_the_coarser_mesh_eV": 0.016}}, {"height_ang": 11.64, "role": "the reference", "stands_at_eV": 0.0, "r2SCAN": {"without_the_guest": {"neighbours_ang": "8 Al at 2.580, 6 Rh at 2.978", "bader_charge_e": -2.14}, "neighbours_ang": "8 Al at 2.569, 2 Rh at 2.962, 4 Rh at 2.984", "move_off_the_site_ang": 0.0, "bader_charge_e": -0.88}}], "relaxation_volume_at_the_reference_from_the_cell's_pressure_r2SCAN_ang3": -0.2, "clean_fault_r2SCAN": {"energy_mJ_per_m2": 744, "expansion_along_the_normal_ang": 0.2, "volume_for_each_site_ang3": 13.33}, "perfect_crystal_r2SCAN": {"space_group": "Pm-3m (221)", "unstrained_cell_to_which_the_indices_refer": {"a_ang": 2.979, "b_ang": 2.979, "c_ang": 2.979, "alpha": 90.0, "beta": 90.0, "gamma": 90.0}, "bulk_modulus_at_fixed_shape_and_sites_GPa": 213}, "structures_r2SCAN": {"about": "The atoms are those nearest the guest, in Å from it, with z along the fault's normal.", "cell_ang": [[0.0, 8.425, 0.0], [-8.936, 0.0, 0.0], [-1.489, 0.828, 23.366]], "at_a_height_of_1.15_ang": ["Cu 0.000 0.000 0.000", "Al -1.497 -0.013 2.112", "Al 1.499 -0.014 2.112", "Al -1.521 -2.097 -0.016", "Al 1.524 -2.098 -0.015", "Al -0.002 1.193 -2.314", "Al -1.519 2.174 -0.011", "Al 1.523 2.175 -0.011", "Rh -1.484 -0.913 -2.279", "Rh 1.484 -0.914 -2.278", "Rh 2.935 0.065 0.080", "Rh -2.938 0.065 0.082", "Rh 0.002 2.056 2.114", "Rh 0.002 -2.082 2.125", "Al -0.002 -3.022 -2.230", "Al 2.984 1.183 -2.233", "Al -2.988 1.183 -2.233", "Rh 0.000 -4.155 0.069", "Rh -2.973 2.092 2.170", "Rh 2.977 2.092 2.170", "Rh 0.002 -0.022 4.242", "Rh -2.976 -2.115 2.170", "Rh 2.981 -2.114 2.169", "Rh -1.482 3.263 -2.314", "Rh 1.481 3.263 -2.313", "Al -0.001 -0.870 -4.339"], "at_the_reference": ["Cu 0.000 0.000 0.000", "Al -1.480 0.000 -2.099", "Al 1.480 0.000 2.099", "Al 1.480 0.000 -2.099", "Al -1.480 0.000 2.099", "Al -1.479 2.101 0.000", "Al -1.479 -2.102 0.000", "Al 1.479 2.102 0.000", "Al 1.479 -2.101 0.000", "Rh 2.962 0.000 0.000", "Rh -2.962 0.000 0.000", "Rh 0.000 2.112 -2.108", "Rh 0.000 -2.112 2.108", "Rh 0.001 -2.114 -2.108", "Rh -0.001 2.114 2.108", "Rh 0.001 0.000 -4.197", "Rh -0.001 0.000 4.197", "Rh -2.976 -2.104 2.101", "Rh 2.976 2.104 -2.101", "Rh 2.975 2.106 2.101", "Rh -2.975 2.104 -2.101", "Rh 2.975 -2.104 2.101", "Rh -2.975 -2.106 -2.101", "Rh -2.976 2.106 2.101", "Rh 2.976 -2.106 -2.101", "Rh 0.000 4.213 0.000"]}, "run_times": ["r²SCAN relaxation of the perfect crystal, in the DFT code (2 atoms): 13 s on 8 vCPUs (AMD EPYC).", "a search of a boundary's structures on the learned potential PET-MAD (22 atoms): 45 s on 16 vCPUs (AMD EPYC).", "r²SCAN relaxation of a fault, with single points of it and of the perfect crystal, in the DFT code (22 atoms): 514 s on 16 vCPUs (AMD EPYC).", "a search of a guest's sites and forms on the learned potential PET-MAD (132 atoms): 52 s on 16 vCPUs (AMD EPYC).", "r²SCAN runs of the wide cell without a guest, in the DFT code, 2 runs (132 atoms): 329 to 357 s each on 16 vCPUs (AMD EPYC, Intel Xeon 6975P-C).", "r²SCAN relaxation and single point of a guest at one site, in the DFT code, 5 runs (132 atoms): 1,097 to 2,985 s each on 16 vCPUs (Intel Xeon).", "PBEsol search for the perfect crystal's volume, in the DFT code (2 atoms): 5 s on 8 vCPUs (AMD EPYC).", "PBEsol single points on r²SCAN's structures, in the DFT code, 3 runs (132 atoms): 234 to 685 s each on 16 vCPUs (AMD EPYC, AMD EPYC 9755, Intel Xeon 6975P-C).", "RPBE search for the perfect crystal's volume, in the DFT code (2 atoms): 7 s on 8 vCPUs (AMD EPYC).", "RPBE single points on r²SCAN's structures, in the DFT code, 3 runs (132 atoms): 369 to 685 s each on 16 vCPUs (Intel Xeon, Intel Xeon 6975P-C)."]}